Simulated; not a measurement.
{"series": "Paramagnetic pairs with Te on a site of Si in silicon, at the charge +1", "what_changes": "its partner (a small v is a vacancy)", "about": "These values are gathered from the members' own records, and the series may have further members that aren't given here. A pair of members is compared in the methods that have both. The methods disagree on it if two put it in opposite orders, each by more than any stated margin, and it's otherwise too close to tell if one is within that margin. Signs are counted likewise. A percentage is null where the mean size is within the margin. Agreement between methods doesn't show that they're right.", "quantities": [{"quantity": "the principal hyperfine coupling of ²⁹Si, for the shell and along the axis where it's largest in HSE06, in MHz", "methods_and_checks": ["These are calculated by DFT in VASP, in HSE06, a dielectric-dependent PBE0, r²SCAN and PBEsol, all at HSE06's static structure, with no spin–orbit coupling. Even in the hybrids, a small isotropic part can be off by tens of per cent or more for that reason, as each record's tests on radicals show. Each cell has one k-point. For the same spin density a coupling goes as 1/S. Against measured couplings, HSE06's median error in size was 7% for nuclei other than transition-metal guests' own, which passed our check, and 39% for those, which missed it: d³ and d⁵ ions were too small, and the d⁷ and d⁸ ions of Co, Ni and Cu too large."], "members": [{"member": "Au_Si, S = 1", "note": "another state is close", "HSE06": -71.6, "DD-PBE0": -61.4, "r²SCAN": -70.2, "PBEsol": -53.1}, {"member": "C_Si, S = 1/2", "note": "its one k-point may be rough. In PBEsol this coupling differs between the one k-point and a mesh by 21% of the larger.", "HSE06": -36.3, "DD-PBE0": -33.1, "r²SCAN": -37.7, "PBEsol": -20.9}, {"member": "Ge_Si, S = 1/2", "note": "its one k-point may be rough; its spin is spread widely. In PBEsol this coupling differs between the one k-point and a mesh by 20% of the larger.", "HSE06": -26.4, "DD-PBE0": -24.3, "r²SCAN": -34.6, "PBEsol": -21.3}, {"member": "O_i, S = 1/2", "note": "its spin is spread widely. In PBEsol this coupling differs between the one k-point and a mesh by 11% of the larger.", "HSE06": -54.8, "DD-PBE0": -47.6, "r²SCAN": -65.1, "PBEsol": -38.5}, {"member": "Pt_Si, S = 1/2", "note": "its own record has a further note; the PAW file's error in its metal's a is large. The energy changes little in HSE06 as the spin is shared otherwise among its atoms, so a real centre may share it otherwise, or show an average. In PBEsol this coupling differs between the one k-point and a mesh by 15% of the larger.", "HSE06": -110.0, "DD-PBE0": -93.6, "r²SCAN": -104.0, "PBEsol": -74.1}, {"member": "S_Si, S = 1/2", "note": "its one k-point may be rough; its spin is spread widely. In PBEsol this coupling differs between the one k-point and a mesh by 26% of the larger.", "HSE06": -43.1, "DD-PBE0": -38.1, "r²SCAN": -49.4, "PBEsol": -29.5}, {"member": "Se_Si, S = 1/2", "note": "its one k-point may be rough; its spin is spread widely. In PBEsol this coupling differs between the one k-point and a mesh by 25% of the larger.", "HSE06": -43.7, "DD-PBE0": -37.3, "r²SCAN": -51.0, "PBEsol": -28.6}, {"member": "Sn_Si, S = 1/2", "note": "its spin is spread widely. In PBEsol this coupling differs between the one k-point and a mesh by 18% of the larger.", "HSE06": -32.9, "DD-PBE0": -29.2, "r²SCAN": -42.2, "PBEsol": -24.6}, {"member": "Te_Si, S = 1/2", "note": "its spin is spread widely. In PBEsol this coupling differs between the one k-point and a mesh by 17% of the larger.", "HSE06": -29.9, "DD-PBE0": -25.6, "r²SCAN": -37.4, "PBEsol": -21.2}, {"member": "Zn_Si, S = 1/2", "note": "its spin is spread widely"}, {"member": "v_Si, S = 1/2", "HSE06": -401.0, "DD-PBE0": -352.0, "r²SCAN": -424.0, "PBEsol": -298.0}]}]}